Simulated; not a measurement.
{"material": "P4/mcc TaTe₄(100) on Pnma CaSc₂O₄(001)", "family": "metals on semiconductors and insulators", "design": {"substrate": "CaSc2O4", "film": "TaTe4", "fit": 1}, "method": "One abrupt interface between two stoichiometric slabs in vacuum, at 0 K, with the film strained to the substrate. Indices are on the axes of each space group's standard setting. Each crystal was relaxed beforehand in r²SCAN+rVV10 in VASP. The learned potential PET-MAD ranked its faces and endings, and with D3 chose the arrangement, and but for magnetic metals and some other magnets set the film's thinning and inner displacements and each slab's far face, which DFT holds as they are. r²SCAN+rVV10 in our DFT code (PAW, 480 eV, dipole correction) relaxed up to 6 Å on each side of the interface, and the same atoms of each slab alone, for up to three pairs of endings. The values are those of the pair with the highest work of separation less the cost of its two cuts, which is the potential's less what the bare slabs gain in DFT. Band edges are those of the unstrained bulk crystals in HSE06, plus any spin–orbit shift from r²SCAN in VASP, lined up by the atoms' potentials in each slab's middle, and followed to the interface along any field there.", "check_against_measurements": {"summary": "The barriers were compared with published measurements on 249 pairs, whatever face was measured and with a pair's two barriers related by its measured gap, and were 0.45 eV off for electrons and 0.53 for holes (root mean square), with the largest misses on wide gaps. Their differences between two substrates under one metal beat predicting none, though for electrons only narrowly without the gaps of over 5 eV, but those between two metals on one substrate didn't: they were 0.44 eV off against 0.38, though 70% of those measured at 0.2 eV or more had the right sign. The works were compared with those of 62 pairs, mostly from liquid drops on ceramics or glass and then raised by 28% (the median by which the solid metals' calculated surface energies exceed their liquids' measured surface tensions), and were 0.76 J/m² too high on average, most of all on nitrides, SiC and diamond, and their differences were worse than predicting none (1.04 against 0.54 J/m²). The dipole is unchecked. Where two metals' barriers were calculated to differ by 0.65 eV or more, the measured difference was typically a third of that, so a ranking of metals is the calculation's, and may not hold in real contacts. The 25 electron barriers that were calculated at 0.6 eV or less, with 1.5 eV or more for holes, were 0.5 eV too low on average. About a fifth of the library was added after this comparison: most of its magnets, ordered alloys and semimetals, every crystal of over 24 atoms, and those with Pr, Nd or a noble gas. Eleven electron barriers with those metals, seven of them Cr's, were then 0.77 eV off, or 0.43 without Cr on BN, which was 2.2 eV too low. Three more were stopped unfinished.", "properties": {"electron barrier": {"bar": "missed, with an error in a change of substrate of 0.63 eV, against a bar of 0.40 and 1.31 for predicting no change", "least_change_taken_as_resolved": "0.65 eV"}, "hole barrier": {"bar": "missed, with an error in a change of substrate of 0.80 eV, against a bar of 0.40 and 1.71 for predicting no change", "least_change_taken_as_resolved": "0.8 eV"}}, "failed": {"a barrier's change between two metals on one substrate": "an error of 0.44 eV, against a bar of 0.40 and 0.38 for predicting no change", "work of separation": "an error in a change of 1.04 J/m², against a bar of 0.45 and 0.54 for predicting no change"}}, "known_limit": "Against measurements of liquid metals on crystals with a gap, this method's works of separation did worse than predicting no change. They are those of ideal, clean faces, and can be many times the measured ones, above all on diamond, SiC and nitrides.", "warnings": ["Only those faces of CaSc₂O₄ that have small cells were tried, so it may have one of lower energy.", "Nothing tests how far the two crystals would react in time, or whether this interface could be grown. Other faces, endings or oxygen contents can give very different values."], "substrate": {"formula": "CaSc2O4", "space_group": "Pnma", "lattice_lengths_A": [9.422, 3.139, 11.103], "face": "(001)", "cells_in_the_ending": 1, "outer_planes_before_relaxing": "O, CaO at 0.6 Å, Sc₂ at 1.2 Å, O at 1.6 Å", "on_the_relaxed_bare_face": "each element's outermost atom lies at a depth of 0.0 Å for O, 0.8 Å for Ca and 0.9 Å for Sc", "hse06_gap_eV": 5.2, "r2scan_rvv10_gap_without_spin_orbit_coupling_eV": 3.99, "spin_orbit_coupling_included": false, "bare_ionisation_energy_eV": 6.77, "bare_electron_affinity_eV": 1.58}, "film": {"formula": "TaTe4", "space_group": "P4/mcc", "lattice_lengths_A": [6.552, 6.552, 6.866], "face": "(100)", "cells_in_the_ending": 1, "outer_planes_before_relaxing": "Te₂, Te₂ at 1.2 Å, Ta₂ at 2.1 Å", "on_the_relaxed_bare_face": "each element's outermost atom lies at a depth of 0.0 Å for Te and 2.2 Å for Ta", "note": "The lattice lengths are the unstrained crystal's, and the bare levels the strained film's.", "bare_work_function_eV": 4.86}, "fit": "2 cells of TaTe₄(100) on 3 of CaSc₂O₄(001), with [01-1] along [010], in 88.7 Å² and 208 atoms; the film is strained by +1.7% and −3.0% in the plane and −0.1% along its normal", "values": {"electron_barrier_eV": 2.65, "hole_barrier_eV": 2.55, "work_of_separation_J_per_m2": 0.57, "shortest_distance_across_A": 2.14, "interface_dipole_eV": 0.64}, "standard_errors": {}, "definitions": {"electron_barrier_eV": "The substrate's conduction edge less the Fermi level.", "hole_barrier_eV": "The Fermi level less the substrate's valence edge.", "work_of_separation_J_per_m2": "The energy to part the interface into two relaxed slabs, with the film still strained.", "shortest_distance_across_A": "The shortest distance between an atom of the substrate and one of the film.", "interface_dipole_eV": "How far joining raises the film's levels against the substrate's, from where a common vacuum level puts them."}, "search": ["the learned potential PET-MAD, with D3's dispersion, relaxed 32 placings, and has a work of separation of 0.63 J/m² for this one", "CaSc₂O₄ ends, before relaxing and in one cell of its face, in O, CaO at 0.6 Å, Sc₂ at 1.2 Å, O at 1.6 Å", "TaTe₄ ends, before relaxing and in one cell of its face, in Te₂, Te₂ at 1.2 Å, Ta₂ at 2.1 Å"], "other_endings": [], "bonding": "shortest distance across 2.14 Å (Te–O, the film's atom first); contacts within 1.17 times their covalent radii and 0.7 Å of both atoms' shortest: Te–O 1.1 per nm² at 2.14 Å, Te–Ca 4.5 per nm² at 3.13–3.60 Å", "structure": {"cell_A": [[9.418, 0.0, 0.0], [0.0, 9.422, 0.0], [0.0, 0.0, 48.0]], "symbols": "O O Ca Sc Sc O O O O Sc Sc Ca O O O O Ca Sc Sc O O O O Sc Sc Ca O O O O Ca Sc Sc O O O O Sc Sc Ca O O O O Ca Sc Sc O O O O Sc Sc Ca O O O O Ca Sc Sc O O O O Sc Sc Ca O O O O Ca Sc Sc O O O O Sc Sc Ca O O O O Ca Sc Sc O O O O Sc Sc Ca O O O O Ca Sc Sc O O O O Sc Sc Ca O O O O Ca Sc Sc O O O O Sc Sc Ca O O O O Ca Sc Sc O O O O Sc Sc Ca O O O O Ca Sc Sc O O O O Sc Sc Ca O O O O Ca Sc Sc O O O O Sc Sc Ca O O Te Te Te Te Ta Ta Te Te Te Te Te Te Te Te Ta Ta Te Te Te Te Te Te Te Te Ta Ta Te Te Te Te Te Te Te Te Ta Ta Te Te Te Te", "substrate_atoms": 168, "positions_from_the_learned_potential_A": [[2.36, 0.22, 7.09], [0.79, 6.76, 7.67], [2.36, 2.31, 7.85], [2.36, 5.64, 8.15], [0.79, 8.82, 8.0], [0.79, 4.05, 8.2], [0.79, 1.34, 9.2], [2.36, 8.34, 9.62], [2.36, 5.46, 10.14], [2.36, 0.75, 10.54], [0.79, 4.04, 10.55], [0.78, 7.19, 10.94], [2.36, 2.82, 11.23], [0.79, 0.24, 11.76], [0.78, 4.91, 12.44], [2.35, 7.46, 12.93], [0.78, 2.41, 13.14], [0.78, 8.75, 13.6], [2.35, 5.46, 13.65], [2.35, 0.75, 14.0], [2.35, 3.54, 14.58], [0.78, 5.88, 15.1], [0.78, 8.67, 15.69], [0.78, 3.96, 16.03], [2.35, 0.67, 16.09], [2.35, 7.01, 16.54], [0.78, 1.96, 16.76], [2.35, 4.51, 17.24], [2.35, 9.23, 17.99], [0.78, 6.67, 18.48], [2.35, 2.3, 18.69], [2.35, 5.38, 19.15], [0.78, 8.67, 19.2], [0.78, 3.96, 19.55], [0.78, 1.17, 20.13], [2.35, 8.25, 20.65], [2.35, 5.47, 21.24], [2.35, 0.75, 21.58], [0.78, 4.04, 21.64], [0.78, 7.12, 22.09], [2.35, 2.75, 22.31], [0.78, 0.2, 22.79], [0.78, 4.95, 23.49], [2.35, 7.5, 24.01], [0.78, 2.44, 24.26], [0.78, 8.75, 24.69], [2.36, 5.47, 24.69], [2.33, 0.74, 25.08], [2.33, 3.61, 25.59], [0.78, 5.98, 26.1], [0.78, 8.71, 26.98], [0.85, 4.03, 27.1], [2.35, 0.84, 27.09], [2.36, 6.97, 27.5], [0.77, 2.01, 27.49], [2.35, 4.82, 28.13], [5.5, 0.22, 7.09], [3.93, 6.76, 7.67], [5.5, 2.31, 7.85], [5.5, 5.64, 8.15], [3.93, 8.82, 8.0], [3.93, 4.05, 8.2], [3.93, 1.34, 9.2], [5.49, 8.34, 9.62], [5.5, 5.46, 10.14], [5.5, 0.75, 10.54], [3.93, 4.04, 10.55], [3.92, 7.19, 10.94], [5.49, 2.82, 11.23], [3.93, 0.24, 11.76], [3.92, 4.91, 12.44], [5.49, 7.46, 12.93], [3.92, 2.41, 13.14], [3.92, 8.75, 13.6], [5.49, 5.46, 13.65], [5.49, 0.75, 14.0], [5.49, 3.54, 14.58], [3.92, 5.88, 15.1], [3.92, 8.67, 15.69], [3.92, 3.96, 16.03], [5.49, 0.67, 16.09], [5.49, 7.01, 16.54], [3.92, 1.96, 16.76], [5.49, 4.51, 17.24], [5.49, 9.23, 17.99], [3.92, 6.67, 18.48], [5.49, 2.3, 18.69], [5.49, 5.38, 19.15], [3.92, 8.67, 19.2], [3.92, 3.96, 19.55], [3.92, 1.17, 20.13], [5.49, 8.25, 20.65], [5.49, 5.47, 21.24], [5.49, 0.75, 21.58], [3.92, 4.04, 21.64], [3.92, 7.12, 22.09], [5.49, 2.75, 22.31], [3.92, 0.2, 22.79], [3.93, 4.95, 23.49], [5.5, 7.5, 24.01], [3.93, 2.44, 24.3], [3.92, 8.74, 24.7], [5.5, 5.47, 24.69], [5.5, 0.74, 25.09], [5.52, 3.61, 25.59], [3.93, 5.97, 26.08], [3.9, 8.69, 26.85], [3.94, 4.06, 27.17], [5.48, 0.8, 27.12], [5.51, 6.94, 27.51], [3.92, 2.01, 27.41], [5.51, 4.76, 28.15], [8.64, 0.22, 7.09], [7.06, 6.76, 7.67], [8.64, 2.31, 7.85], [8.63, 5.64, 8.15], [7.07, 8.82, 8.0], [7.07, 4.05, 8.2], [7.07, 1.34, 9.2], [8.63, 8.34, 9.62], [8.63, 5.46, 10.14], [8.63, 0.75, 10.54], [7.07, 4.04, 10.55], [7.06, 7.19, 10.94], [8.63, 2.82, 11.23], [7.07, 0.24, 11.76], [7.06, 4.91, 12.44], [8.63, 7.46, 12.93], [7.06, 2.41, 13.14], [7.06, 8.75, 13.6], [8.63, 5.46, 13.65], [8.63, 0.75, 14.0], [8.63, 3.54, 14.58], [7.06, 5.88, 15.1], [7.06, 8.67, 15.69], [7.06, 3.96, 16.03], [8.63, 0.67, 16.09], [8.63, 7.01, 16.54], [7.06, 1.96, 16.76], [8.63, 4.51, 17.24], [8.63, 9.23, 17.99], [7.06, 6.67, 18.48], [8.63, 2.3, 18.69], [8.63, 5.38, 19.15], [7.06, 8.67, 19.2], [7.06, 3.96, 19.55], [7.06, 1.17, 20.13], [8.63, 8.25, 20.65], [8.63, 5.47, 21.24], [8.63, 0.75, 21.58], [7.06, 4.04, 21.64], [7.06, 7.12, 22.09], [8.63, 2.75, 22.31], [7.06, 0.2, 22.79], [7.07, 4.95, 23.49], [8.63, 7.5, 24.03], [7.06, 2.43, 24.26], [7.05, 8.75, 24.7], [8.63, 5.46, 24.69], [8.64, 0.75, 25.09], [8.63, 3.62, 25.63], [7.08, 5.96, 26.11], [7.07, 8.71, 26.89], [7.01, 4.0, 27.12], [8.62, 0.84, 27.09], [8.63, 7.0, 27.42], [7.05, 1.99, 27.55], [8.69, 4.79, 28.31], [0.12, 5.11, 40.91], [6.32, 6.6, 40.91], [2.9, 7.88, 39.77], [3.54, 3.82, 39.78], [7.93, 5.85, 38.68], [5.58, 8.21, 38.68], [1.24, 6.23, 37.81], [5.2, 5.48, 37.81], [3.67, 8.66, 36.56], [2.77, 3.05, 36.56], [0.36, 5.39, 34.47], [6.07, 6.34, 34.48], [2.82, 7.83, 33.23], [3.65, 3.9, 33.29], [7.92, 5.9, 32.33], [5.56, 8.19, 32.33], [1.24, 6.23, 31.3], [5.18, 5.5, 31.35], [3.92, 8.92, 30.02], [2.54, 2.82, 30.22], [4.83, 0.4, 40.91], [1.61, 1.89, 40.91], [7.61, 3.17, 39.77], [8.25, 8.53, 39.78], [3.22, 1.14, 38.68], [0.87, 3.5, 38.68], [5.95, 1.52, 37.81], [0.49, 0.77, 37.81], [8.38, 3.95, 36.56], [7.47, 7.76, 36.56], [5.09, 0.63, 34.48], [1.36, 1.67, 34.46], [7.58, 3.13, 33.06], [8.3, 8.64, 33.24], [3.23, 1.11, 32.36], [0.9, 3.53, 32.33], [5.83, 1.43, 31.19], [0.57, 0.82, 31.25], [8.33, 4.0, 30.25], [7.29, 7.57, 30.15]], "relaxed_positions_A": [[2.36, 0.22, 7.09], [0.79, 6.76, 7.67], [2.36, 2.31, 7.85], [2.36, 5.64, 8.15], [0.79, 8.82, 8.0], [0.79, 4.05, 8.2], [0.79, 1.34, 9.2], [2.36, 8.34, 9.62], [2.36, 5.46, 10.14], [2.36, 0.75, 10.54], [0.79, 4.04, 10.55], [0.78, 7.19, 10.94], [2.36, 2.82, 11.23], [0.79, 0.24, 11.76], [0.78, 4.91, 12.44], [2.35, 7.46, 12.93], [0.78, 2.41, 13.14], [0.78, 8.75, 13.6], [2.35, 5.46, 13.65], [2.35, 0.75, 14.0], [2.35, 3.54, 14.58], [0.78, 5.88, 15.1], [0.78, 8.67, 15.69], [0.78, 3.96, 16.03], [2.35, 0.67, 16.09], [2.35, 7.01, 16.54], [0.78, 1.96, 16.76], [2.35, 4.51, 17.24], [2.35, 9.23, 17.99], [0.78, 6.67, 18.48], [2.35, 2.3, 18.69], [2.35, 5.38, 19.15], [0.78, 8.67, 19.2], [0.78, 3.96, 19.55], [0.78, 1.17, 20.13], [2.35, 8.25, 20.65], [2.35, 5.47, 21.24], [2.35, 0.75, 21.58], [0.78, 4.04, 21.64], [0.78, 7.12, 22.09], [2.35, 2.75, 22.31], [0.78, 0.2, 22.79], [0.78, 4.95, 23.49], [2.35, 7.5, 24.02], [0.78, 2.44, 24.26], [0.79, 8.76, 24.69], [2.36, 5.47, 24.69], [2.33, 0.75, 25.08], [2.33, 3.62, 25.6], [0.77, 5.97, 26.11], [0.78, 8.71, 26.97], [0.84, 4.02, 27.12], [2.35, 0.82, 27.09], [2.36, 6.96, 27.49], [0.78, 2.01, 27.5], [2.35, 4.82, 28.15], [5.5, 0.22, 7.09], [3.93, 6.76, 7.67], [5.5, 2.31, 7.85], [5.5, 5.64, 8.15], [3.93, 8.82, 8.0], [3.93, 4.05, 8.2], [3.93, 1.34, 9.2], [5.49, 8.34, 9.62], [5.5, 5.46, 10.14], [5.5, 0.75, 10.54], [3.93, 4.04, 10.55], [3.92, 7.19, 10.94], [5.49, 2.82, 11.23], [3.93, 0.24, 11.76], [3.92, 4.91, 12.44], [5.49, 7.46, 12.93], [3.92, 2.41, 13.14], [3.92, 8.75, 13.6], [5.49, 5.46, 13.65], [5.49, 0.75, 14.0], [5.49, 3.54, 14.58], [3.92, 5.88, 15.1], [3.92, 8.67, 15.69], [3.92, 3.96, 16.03], [5.49, 0.67, 16.09], [5.49, 7.01, 16.54], [3.92, 1.96, 16.76], [5.49, 4.51, 17.24], [5.49, 9.23, 17.99], [3.92, 6.67, 18.48], [5.49, 2.3, 18.69], [5.49, 5.38, 19.15], [3.92, 8.67, 19.2], [3.92, 3.96, 19.55], [3.92, 1.17, 20.13], [5.49, 8.25, 20.65], [5.49, 5.47, 21.24], [5.49, 0.75, 21.58], [3.92, 4.04, 21.64], [3.92, 7.12, 22.09], [5.49, 2.75, 22.31], [3.92, 0.2, 22.79], [3.93, 4.95, 23.5], [5.5, 7.5, 24.02], [3.93, 2.44, 24.3], [3.93, 8.75, 24.69], [5.5, 5.47, 24.7], [5.5, 0.75, 25.09], [5.53, 3.62, 25.6], [3.93, 5.97, 26.09], [3.92, 8.69, 26.84], [3.94, 4.06, 27.17], [5.49, 0.8, 27.11], [5.51, 6.94, 27.5], [3.93, 2.01, 27.39], [5.51, 4.78, 28.16], [8.64, 0.22, 7.09], [7.06, 6.76, 7.67], [8.64, 2.31, 7.85], [8.63, 5.64, 8.15], [7.07, 8.82, 8.0], [7.07, 4.05, 8.2], [7.07, 1.34, 9.2], [8.63, 8.34, 9.62], [8.63, 5.46, 10.14], [8.63, 0.75, 10.54], [7.07, 4.04, 10.55], [7.06, 7.19, 10.94], [8.63, 2.82, 11.23], [7.07, 0.24, 11.76], [7.06, 4.91, 12.44], [8.63, 7.46, 12.93], [7.06, 2.41, 13.14], [7.06, 8.75, 13.6], [8.63, 5.46, 13.65], [8.63, 0.75, 14.0], [8.63, 3.54, 14.58], [7.06, 5.88, 15.1], [7.06, 8.67, 15.69], [7.06, 3.96, 16.03], [8.63, 0.67, 16.09], [8.63, 7.01, 16.54], [7.06, 1.96, 16.76], [8.63, 4.51, 17.24], [8.63, 9.23, 17.99], [7.06, 6.67, 18.48], [8.63, 2.3, 18.69], [8.63, 5.38, 19.15], [7.06, 8.67, 19.2], [7.06, 3.96, 19.55], [7.06, 1.17, 20.13], [8.63, 8.25, 20.65], [8.63, 5.47, 21.24], [8.63, 0.75, 21.58], [7.06, 4.04, 21.64], [7.06, 7.12, 22.09], [8.63, 2.75, 22.31], [7.06, 0.2, 22.79], [7.07, 4.95, 23.49], [8.64, 7.5, 24.04], [7.06, 2.44, 24.26], [7.06, 8.76, 24.69], [8.63, 5.46, 24.69], [8.64, 0.76, 25.08], [8.63, 3.62, 25.64], [7.09, 5.95, 26.12], [7.08, 8.71, 26.88], [7.01, 4.0, 27.13], [8.63, 0.84, 27.09], [8.63, 7.0, 27.43], [7.06, 1.99, 27.55], [8.67, 4.78, 28.34], [0.09, 5.06, 41.08], [6.29, 6.56, 41.08], [2.87, 7.84, 39.94], [3.51, 3.78, 39.95], [7.9, 5.81, 38.85], [5.55, 8.17, 38.85], [1.21, 6.19, 37.98], [5.17, 5.43, 37.98], [3.64, 8.62, 36.73], [2.74, 3.0, 36.73], [0.24, 5.27, 34.44], [5.98, 6.38, 34.57], [2.8, 7.75, 33.33], [3.68, 3.81, 33.39], [7.69, 6.07, 32.38], [5.49, 8.24, 32.38], [1.11, 6.1, 31.5], [5.07, 5.49, 31.41], [3.88, 8.86, 30.09], [2.59, 2.72, 30.24], [4.8, 0.35, 41.08], [1.58, 1.84, 41.08], [7.58, 3.13, 39.94], [8.22, 8.49, 39.95], [3.19, 1.1, 38.85], [0.84, 3.46, 38.85], [5.92, 1.48, 37.98], [0.46, 0.72, 37.98], [8.35, 3.91, 36.73], [7.45, 7.71, 36.73], [5.08, 0.59, 34.58], [1.4, 1.56, 34.58], [7.63, 3.19, 33.1], [8.25, 8.66, 33.34], [3.28, 1.0, 32.42], [1.07, 3.29, 32.41], [5.89, 1.47, 31.32], [0.57, 0.71, 31.36], [8.38, 4.07, 30.34], [7.24, 7.65, 30.17]], "largest_force_eV_per_A": 0.042}, "run_times": ["structure search with the learned potential PET-MAD and D3 (208 atoms): 220 s on 16 vCPUs (Intel Xeon).", "r²SCAN+rVV10 potentials and edges of a bulk crystal in our DFT code (28 atoms): 17 s on 16 vCPUs (Intel Xeon).", "HSE06 band edges of a bulk crystal in our DFT code (28 atoms): 17 s on 60 vCPUs (AMD EPYC).", "r²SCAN+rVV10 relaxation of a slab in our DFT code, 3 runs (40 to 208 atoms): 41 to 1,326 s each on 16 vCPUs (AMD EPYC, Intel Xeon).", "r²SCAN+rVV10 single point of a slab in our DFT code (208 atoms): 386 s on 60 vCPUs (AMD EPYC).", "r²SCAN+rVV10 single point of a slab in our DFT code, 2 runs (40 to 168 atoms): 28 to 127 s each on 16 vCPUs (AMD EPYC)."]}